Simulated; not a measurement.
{"title": "Ordered monolayers of R–C≡CH (R = octyl) on Ge(100)-(2×1), with one H on each dimer atom", "method": "Plane-wave PAW DFT in VASP 6.6.1, at 0 K with no vibrations. rev-vdW-DF2 relaxed the structures, and r²SCAN+rVV10, optB88-vdW and BEEF-vdW are single points on those. The three vdW-DFs use VASP's recommended PAW datasets at 500 eV, and r²SCAN+rVV10 harder ones at 600 eV. The single points have real-space projectors, a dipole correction and on a metal a finer mesh of k-points than the relaxations. Smearing is Gaussian, of 0.15 eV on a metal and otherwise 0.03, and energies are extrapolated to none. At each density, rigid molecules with extended chains were packed from random starts, the learned potential PET-MAD-S with D3 relaxed and varied the best of those, and DFT relaxed the lowest few. The free molecule is the lowest of up to four conformers, with its chain extended.", "known_errors": "This kind of calculation missed our marks against measured monolayers, each of which was compared at its measured density, or else at the one with the lowest energy per molecule. For 33 layers the change of work function was off by 0.5 to 0.6 eV (69 to 87%, by the functional), mostly too negative, which is about as poor as guessing one value. Only 8 of those were measured from a clean face, and there rev-vdW-DF2 was off by 0.4 eV (56%). The tilts of 22 were off by 23° (109%), mostly too large. The thicknesses of 13 were off by 18%, and the densities of 18 by 19%, both mostly too small. The energies are unchecked. A second, harder search of 55 random layers found a packing over 0.1 eV lower for 3 of them, by up to 0.3 eV (16%). It moved their changes of work function, which depend strongly on the packing, by about 0.14 eV (12%) on average, and by up to 1.6 eV. Finer k-points moved 16 layers' energies by at most 0.02 eV (0.3% on average). The layer is a perfect crystal with at most three molecules in its cell, on a flat face. So small a cell can space the heads unevenly, which overstates a layer's crowding. A real layer has disordered chains, domains and pinholes, and may rebuild the face, as thiolates do on Cu, Ag and Au by binding adatoms. The search started from the stated form of the head, with acidic protons free to move, so another form may be lower. No barrier to forming the layer, or to its falling apart, was calculated. The energies leave out the entropy that a gas loses on binding, and any solvent, so they don't by themselves say which density forms. ", "face": {"name": "Ge(100)-(2×1), with one H on each dimer atom", "made": "The slab was cut from the bulk crystal, with 7 atomic layers and an H-capped back. The lowest 2 layers and their H are held. It keeps the lattice constants of r²SCAN+rVV10, and was relaxed again in each layer's own cell."}, "molecule": {"formula": "C₁₀H₁₈", "smiles": "C#CCCCCCCCC", "R": "octyl"}, "equation": "Ge–H* + R–C≡CH → Ge–CH=CHR*", "notation": "* marks what is on the face, and a negative energy is downhill from the clean face and the gas. A tilt is from the face's normal, and the thickness runs from the clean face's highest atom to each molecule's highest, both other than H, and is averaged over the cell's molecules. The change of work function is that of the vacuum level over the face, against that under the slab. It leaves out band bending.", "layers": [{"molecules_per_nm²": 3.13, "area_per_molecule_Å²": 32.0, "molecules_in_the_cell": 1, "k_points": "2×4", "energy_of_the_equation_per_molecule_eV": {"rev-vdW-DF2": -2.49, "r²SCAN+rVV10": -2.61, "optB88-vdW": -2.76, "BEEF-vdW": -2.19}, "energy_per_area_in_rev-vdW-DF2_eV_per_nm²": -7.8, "change_of_work_function_eV": {"rev-vdW-DF2": -0.77, "r²SCAN+rVV10": -0.78, "optB88-vdW": -0.78, "BEEF-vdW": -0.79}, "tilt_of_each_tail_degrees": [59], "thickness_Å": 7.7, "gauche_bonds_within_the_cell's_tails": 0, "each_molecule's_bonds_to_the_face_Å": ["C–Ge 1.96"], "packings_relaxed_with_the_potential": 79, "DFT's_other_packings_above_it_eV_per_molecule": [0.03, 0.26]}], "structure_of_one_layer": {"molecules_per_nm²": 3.13, "cell_Å": [[5.657, -5.657, 0.0], [2.828, 2.828, 0.0], [0.0, 0.0, 42.0]], "atoms_Å": ["Ge 2.83 0.00 1.94 held", "H 1.98 -0.85 1.01 held", "H 3.68 0.85 1.01 held", "Ge 5.66 -2.83 1.94 held", "H 4.81 -3.67 1.00 held", "H 6.50 -1.98 1.00 held", "Ge 4.24 -1.41 3.35 held", "Ge 1.41 1.41 3.35 held", "Ge 2.85 -2.85 4.80", "Ge 5.64 -5.64 4.80", "Ge 4.24 -4.25 6.33", "Ge 1.42 -1.41 6.18", "Ge 5.67 -2.84 7.83", "Ge 2.83 -0.01 7.58", "Ge 1.51 1.33 9.17", "Ge 4.16 -1.36 9.16", "Ge 0.53 -0.51 10.49", "Ge 5.11 0.52 10.45", "H 5.50 0.11 11.91", "C 3.02 2.89 12.33", "C 2.95 4.19 12.67", "C 2.79 4.75 14.06", "C 1.90 6.00 14.09", "C 1.88 6.70 15.45", "C 1.05 7.98 15.45", "C 1.01 8.67 16.82", "C 0.22 9.97 16.83", "C 0.17 10.65 18.20", "C -0.59 11.97 18.19", "H 2.92 2.11 13.10", "H 3.06 4.95 11.88", "H 3.79 5.03 14.43", "H 2.41 3.98 14.75", "H 0.87 5.73 13.79", "H 2.26 6.71 13.32", "H 1.49 6.01 16.22", "H 2.92 6.93 15.75", "H 1.46 8.69 14.70", "H 0.02 7.76 15.12", "H 0.58 7.97 17.56", "H 2.05 8.87 17.15", "H -0.81 9.78 16.48", "H 0.66 10.67 16.09", "H -0.28 9.96 18.93", "H 1.21 10.82 18.55", "H -0.56 12.46 19.18", "H -0.15 12.67 17.46", "H -1.65 11.82 17.92"]}, "run_times": ["rev-vdW-DF2 relaxation of a molecule in VASP, with the learned potential PET-MAD-S choosing the steps (28 atoms): 249 s on 32 vCPUs (AMD EPYC).", "single points of a molecule in VASP, in rev-vdW-DF2, optB88-vdW, BEEF-vdW (28 atoms): 320 s on 32 vCPUs (AMD EPYC).", "single points of a molecule in VASP, in r²SCAN+rVV10 (28 atoms): 280 s on 32 vCPUs (AMD EPYC).", "search over packings with the learned potential PET-MAD-S and D3 (48 atoms): 200 s on 16 vCPUs (AMD EPYC).", "rev-vdW-DF2 relaxation in VASP, with the learned potential PET-MAD-S choosing the steps, 5 runs (20 to 48 atoms): 458 to 1,686 s each on 16 vCPUs (AMD EPYC).", "single points in VASP, in rev-vdW-DF2, optB88-vdW, BEEF-vdW, 2 runs (20 to 48 atoms): 1,188 to 1,460 s each on 16 vCPUs (AMD EPYC).", "single points in VASP, in r²SCAN+rVV10, 2 runs (20 to 48 atoms): 413 to 822 s each on 32 vCPUs (AMD EPYC).", "single points in VASP, in rev-vdW-DF2, with spin (48 atoms): 515 s on 16 vCPUs (AMD EPYC)."]}